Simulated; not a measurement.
{"formula": "Ac3WO6Cl3", "space_group": "P6_3/m", "property": "orbital make-up of the electronic states", "method": {"name": "r²SCAN, with Löwdin's projections of the states", "program": "our DFT code", "known_error": "In our tests on 61 crystals, our DFT code and VASP agreed within 0.05 eV on a centre and 1 point on a share nine times in ten, but another choice of orbitals often changes a share by 10 to 60% of itself, and typically moves a centre by 0.1 eV, or by 0.3 for an early metal's d and 0.7 for a metal's p."}, "notes": ["Our DFT code projects the states on free atoms' orbitals, made orthogonal by Löwdin's method, and our own script averages over energy, so counts and shares are approximate.", "A shell's centre is the mean energy of the middle 80% of its filled states, over all its element's atoms, and its marks are the means around their 10% and 90% points. Its count includes its share of the bonds, so a formally empty shell has one too.", "What a shell has below the lowest energy that is counted, as in the 2s bands of N, O and F, is left out, so its count can be short.", "Energies are from the valence-band top, and states are counted down to −12 eV. A shell may have gaps between its marks, so its centre is a mean and needn't be a level. Weight in a distant band can pull a mark far out, and the centre too.", "The shares of the highest filled and the lowest empty state are means over any states that are degenerate with them. Those within 0.3 eV can differ, since a flatter band nearby can outweigh that state.", "The rest of the states lies in shells that aren't named, such as most elements' outer s, or in no orbital, as between the atoms. Most metals' empty p shells aren't projected on, so their neighbours' counts and shares take in part of that weight.", "The d shell of Ac is wide enough to take in part of the neighbours' states, so its weight in the filled states can be too high.", "The f shell of Ac is empty in the free atom, so its count is mixed in from other states, and its weight in the filled states depends much on the projection.", "These states are calculated without spin–orbit coupling, which would split W 5d.", "The remaining notes are on the crystal's structure and ground state.", "In a wide-gap oxide of Ti, V, Nb, Ta, Mo or W, the gap in r²SCAN is typically 0 to 15% below the measured edge of absorption, by our tests."], "structure": {"cell": {"a": 9.692, "c": 5.582}, "sites": [["Ac", "6h", 0.4049, 0.09, 0.25], ["W", "2c", "1/3", "2/3", 0.25], ["O", "12i", 0.1674, 0.5295, 0.0279], ["Cl", "6h", 0.0472, 0.8057, 0.25]], "relaxed_in": "r²SCAN", "starting_structure": "a guess, made by putting other elements into another crystal's structure, and relaxing or resizing it with learned potentials"}, "values": {"filled_shells": {"Ac 6d": {"electrons_per_atom": 1.1, "centre_eV": -2.45, "lower_mark_eV": -4.2, "upper_mark_eV": -0.9}, "Ac 5f": {"electrons_per_atom": 0.4, "centre_eV": -1.86, "lower_mark_eV": -4.0, "upper_mark_eV": -0.5}, "W 5d": {"electrons_per_atom": 3.0, "centre_eV": -4.03, "lower_mark_eV": -4.4, "upper_mark_eV": -2.8}, "O 2p": {"electrons_per_atom": 4.7, "centre_eV": -1.93, "lower_mark_eV": -4.2, "upper_mark_eV": -0.4}, "Cl 3p": {"electrons_per_atom": 5.3, "centre_eV": -1.66, "lower_mark_eV": -2.9, "upper_mark_eV": -0.7}}, "shares_within_0.3_eV_of_the_valence_band_top_percent": {"O 2p": 84, "Cl 3p": 8, "Ac 5f": 3, "Ac 6d": 2, "the rest": 2}, "shares_within_0.3_eV_of_the_conduction_band_bottom_percent": {"W 5d": 65, "O 2p": 20, "Ac 6d": 7, "Ac 5f": 1, "Cl 3p": 1, "the rest": 6}, "shares_of_the_highest_filled_state_percent": {"O 2p": 85, "Cl 3p": 9, "Ac 5f": 2, "Ac 6d": 2, "the rest": 2}, "shares_of_the_lowest_empty_state_percent": {"W 5d": 66, "O 2p": 16, "Ac 6d": 5, "Cl 3p": 1, "the rest": 11}}, "ground_state": {"method": "r²SCAN", "program": "our DFT code", "energy_above_hull_meV_per_atom": 0, "magnetic_order": "none"}, "run_times": {"this_property": ["Our DFT code, r²SCAN single point with density of states (26 atoms, 45 k-points, 490-point k-mesh for the density of states): 75 s on 16 vCPUs (Intel Xeon)."]}}